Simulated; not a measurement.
{"material": "I-42d CuBS₂(103) on P-3m1 SrMg₂Bi₂(10-11)", "family": "junctions of semiconductors and insulators", "design": {"substrate": "SrMg2Bi2", "film": "CuBS2", "fit": 1}, "method": "One abrupt interface between two stoichiometric slabs in vacuum, at 0 K, with the film strained to the substrate. Indices are on the axes of each space group's standard setting. Each crystal was relaxed beforehand in r²SCAN+rVV10 in VASP. The learned potential PET-MAD ranked its faces and endings, and with D3 chose the arrangement, and but for magnetic metals and some other magnets set the film's thinning and inner displacements and each slab's far face, which DFT holds as they are. r²SCAN+rVV10 in our DFT code (PAW, 480 eV, dipole correction) relaxed up to 6 Å on each side of the interface, and the same atoms of each slab alone, for up to three pairs of endings. The values are those of the pair with the highest work of separation less the cost of its two cuts, which is the potential's less what the bare slabs gain in DFT. Band edges are those of the unstrained bulk crystals in HSE06, plus any spin–orbit shift, lined up by the atoms' potentials in each slab's middle, and followed to the interface along any field there. The spin–orbit shifts of SrMg₂Bi₂ are HSE06's own, on that build. They're how far the whole zone's edges move, against the mean potential, when the coupling is turned on. The spin–orbit shifts of CuBS₂ are from r²SCAN in VASP.", "check_against_measurements": {"summary": "The valence offsets were compared with published measurements on 103 pairs, whatever face was measured, and the conduction offsets on 40, many of them derived from measured gaps. They were 0.91 and 0.93 eV off (root mean square). Half of the valence offsets were within 0.38 eV, but 19 missed by over 1 eV, and the worst by 3.9 eV. Sorted afterwards, those with a face that is said to be made neutral by a partly filled plane, or with a warning of a field, did no better than predicting no change, and those with a gap of over 6 eV were about 1.2 eV off. The work and the dipole are unchecked. About a fifth of the library was added after this comparison: most of its magnets, ordered alloys and semimetals, every crystal of over 24 atoms, and those with Pr, Nd or a noble gas.", "properties": {"valence offset": {"bar": "missed, with a mean error in a change of 0.92 eV, against a bar of 0.35 and 1.76 for predicting no change", "least_change_taken_as_resolved": "0.95 eV"}, "conduction offset": {"bar": "missed, with a mean error in a change of 0.70 eV, against a bar of 0.35 and 1.42 for predicting no change", "least_change_taken_as_resolved": "0.95 eV"}}}, "known_limit": "Our DFT code often warns that a k-mesh, which is shifted off Γ, lacks the crystal's symmetry. For 107 bulk crystals with that warning, the HSE06 gaps were within 0.1 eV of VASP's. Its effect on the slabs is untested.", "warnings": ["Nothing tests how far the two crystals would react in time, or whether this interface could be grown. Other faces, endings or oxygen contents can give very different values."], "caution": "Some of these results are doubtful; see the notes after them.", "substrate": {"formula": "SrMg2Bi2", "space_group": "P-3m1", "lattice_lengths_A": [4.796, 4.796, 7.939], "face": "(10-11)", "cells_in_the_ending": 1, "outer_planes_before_relaxing": "Mg, SrBi at 0.9 Å, Bi at 1.4 Å, Mg at 2.1 Å", "on_the_relaxed_bare_face": "each element's outermost atom lies at a depth of 0.0 Å for Mg, 0.3 Å for Bi and 0.8 Å for Sr", "hse06_gap_eV": 0.48, "r2scan_rvv10_gap_without_spin_orbit_coupling_eV": 1.14, "spin_orbit_coupling_included": true, "bare_ionisation_energy_eV": 3.32, "bare_electron_affinity_eV": 2.84}, "film": {"formula": "CuBS2", "space_group": "I-42d", "lattice_lengths_A": [4.974, 4.974, 9.012], "face": "(103)", "cells_in_the_ending": 1, "outer_planes_before_relaxing": "Cu, S at 0.3 Å, CuS at 0.7 Å, B at 1.3 Å", "on_the_relaxed_bare_face": "each element's outermost atom lies at a depth of 0.0 Å for S, 0.2 Å for Cu and 1.5 Å for B", "note": "The lattice lengths are the unstrained crystal's, and the bare levels the strained film's.", "hse06_gap_eV": 2.74, "r2scan_rvv10_gap_without_spin_orbit_coupling_eV": 1.91, "spin_orbit_coupling_included": true, "bare_ionisation_energy_eV": 6.03, "bare_electron_affinity_eV": 3.3}, "fit": "1 cell of CuBS₂(103) on 1 of SrMg₂Bi₂(10-11), with [010] along [1-210], in 43.0 Å² and 86 atoms; the film is strained by +2.8% and −3.6% in the plane and +0.9% along its normal", "values": {"valence_offset_eV": -1.94, "conduction_offset_eV": 0.31, "work_of_separation_J_per_m2": 0.98, "shortest_distance_across_A": 2.49, "interface_dipole_eV": 0.78, "alignment": "straddling (type I), with the lower conduction edge in SrMg₂Bi₂ and the higher valence edge in SrMg₂Bi₂"}, "standard_errors": {}, "definitions": {"valence_offset_eV": "The film's valence edge less the substrate's.", "conduction_offset_eV": "The film's conduction edge less the substrate's.", "work_of_separation_J_per_m2": "The energy to part the interface into two relaxed slabs, with the film still strained.", "shortest_distance_across_A": "The shortest distance between an atom of the substrate and one of the film.", "interface_dipole_eV": "How far joining raises the film's levels against the substrate's, from where a common vacuum level puts them."}, "search": ["the learned potential PET-MAD, with D3's dispersion, relaxed 32 placings of 2 pairs of endings, and has a work of separation of 1.05 J/m² for this one", "SrMg₂Bi₂ ends, before relaxing and in one cell of its face, in Mg, SrBi at 0.9 Å, Bi at 1.4 Å, Mg at 2.1 Å", "CuBS₂ ends, before relaxing and in one cell of its face, in Cu, S at 0.3 Å, CuS at 0.7 Å, B at 1.3 Å"], "other_endings": ["in the same DFT with CuBS₂ ending in S, B at 0.5 Å, S at 0.8 Å, B at 1.1 Å, which ranks 0.62 J/m² behind: valence offset −2.60 eV, conduction offset −0.34 eV, dipole +0.94 eV and work of separation 0.36 J/m², with a bare ionisation energy of 6.86 eV for CuBS₂ and S–Mg nearest across (its joined cell's furthest atom, of B, moved 0.75 Å; less sure, for next to no gap in the joined cell)"], "bonding": "shortest distance across 2.49 Å (S–Mg, the film's atom first); contacts within 1.17 times their covalent radii and 0.7 Å of both atoms' shortest: S–Mg 2.3 per nm² at 2.49 Å, Cu–Bi 4.7 per nm² at 2.62–2.86 Å, S–Sr 2.3 per nm² at 2.87 Å", "structure": {"cell_A": [[4.796, 0.0, 0.0], [-2.398, 8.96, 0.0], [0.0, 0.0, 53.76]], "symbols": "Mg Bi Sr Bi Mg Mg Bi Sr Bi Mg Mg Bi Sr Bi Mg Mg Bi Sr Bi Mg Mg Bi Sr Bi Mg Mg Bi Sr Bi Mg S B S B S Cu S Cu S B S B S Cu S Cu S B S B S Cu S Cu S B S B S Cu S Cu S B S B S Cu S Cu S B S B S Cu S Cu S B S B S Cu S Cu", "substrate_atoms": 30, "positions_from_the_learned_potential_A": [[2.39, 4.41, 7.05], [-0.01, 5.91, 7.34], [2.39, 8.33, 7.77], [2.39, 1.74, 7.94], [-0.0, 3.17, 8.82], [0.0, 6.27, 10.27], [2.4, 7.78, 11.11], [2.4, 1.26, 11.41], [-0.0, 3.68, 11.71], [2.4, 5.18, 12.49], [2.4, 8.22, 14.02], [2.4, 0.76, 14.8], [0.0, 3.18, 15.09], [2.4, 5.61, 15.39], [0.0, 7.1, 16.17], [2.4, 1.19, 17.7], [0.0, 2.68, 18.48], [2.4, 5.11, 18.77], [-0.0, 7.54, 19.07], [0.0, 0.07, 19.85], [-0.0, 3.12, 21.38], [2.4, 4.61, 22.16], [0.0, 7.03, 22.48], [-0.01, 0.49, 22.72], [2.38, 1.98, 23.55], [2.42, 5.02, 25.1], [0.04, 6.53, 25.85], [-2.36, 8.95, 26.11], [2.37, 2.38, 26.44], [0.01, 3.92, 27.07], [4.12, 1.19, 46.71], [3.3, 0.04, 45.69], [1.41, 7.19, 45.94], [0.74, 5.79, 44.92], [1.7, 4.2, 45.03], [0.39, 2.26, 45.03], [1.95, 0.52, 44.46], [-1.97, 7.8, 44.2], [-0.79, 5.9, 43.95], [2.88, 4.32, 43.5], [3.87, 2.7, 43.22], [2.86, 1.03, 42.85], [1.68, 8.55, 42.4], [0.53, 6.61, 42.27], [1.92, 4.88, 41.89], [0.48, 3.18, 41.54], [1.68, 1.29, 41.36], [-1.9, 8.79, 40.91], [-0.95, 7.1, 40.6], [2.89, 5.41, 40.28], [-0.7, 3.97, 39.81], [2.91, 2.05, 39.65], [4.32, 0.33, 39.3], [0.51, 7.57, 38.95], [1.69, 5.66, 38.79], [0.49, 4.21, 38.32], [1.45, 2.52, 38.0], [0.5, 0.83, 37.69], [-0.7, 8.34, 37.22], [2.91, 6.43, 37.06], [-0.47, 4.71, 36.7], [2.91, 2.98, 36.35], [4.09, 1.07, 36.19], [0.49, 8.58, 35.72], [1.45, 6.9, 35.41], [0.5, 5.21, 35.09], [1.69, 3.76, 34.62], [0.51, 1.85, 34.46], [1.93, 0.15, 34.09], [-1.87, 7.38, 33.78], [-0.7, 5.47, 33.61], [2.9, 4.01, 33.17], [3.86, 2.35, 32.79], [2.89, 0.66, 32.46], [1.7, 8.14, 32.05], [0.43, 6.26, 31.81], [1.96, 4.58, 31.56], [0.54, 2.81, 31.1], [1.7, 0.91, 30.93], [-1.96, 8.42, 30.53], [-0.91, 6.75, 30.08], [3.29, 5.04, 30.34], [-0.72, 3.71, 29.42], [3.06, 1.68, 29.21], [1.97, 8.83, 28.92], [0.42, 7.29, 28.33]], "relaxed_positions_A": [[2.39, 4.41, 7.05], [-0.01, 5.91, 7.34], [2.39, 8.33, 7.77], [2.39, 1.74, 7.94], [-0.0, 3.17, 8.82], [0.0, 6.27, 10.27], [2.4, 7.78, 11.11], [2.4, 1.26, 11.41], [0.0, 3.68, 11.71], [2.4, 5.18, 12.49], [2.4, 8.22, 14.02], [2.4, 0.76, 14.8], [0.0, 3.18, 15.09], [2.4, 5.61, 15.39], [0.0, 7.1, 16.17], [2.4, 1.19, 17.7], [0.0, 2.68, 18.48], [2.4, 5.11, 18.77], [0.0, 7.54, 19.07], [0.0, 0.07, 19.85], [0.0, 3.12, 21.38], [2.4, 4.61, 22.16], [0.0, 7.04, 22.45], [-0.01, 0.49, 22.72], [2.38, 1.97, 23.53], [2.4, 5.05, 25.07], [0.01, 6.55, 25.86], [-2.39, 8.96, 26.08], [2.34, 2.39, 26.44], [-0.02, 3.92, 27.05], [4.11, 1.2, 46.72], [3.29, 0.06, 45.7], [1.41, 7.2, 45.95], [0.73, 5.8, 44.93], [1.69, 4.21, 45.04], [0.39, 2.27, 45.04], [1.94, 0.54, 44.47], [-1.98, 7.81, 44.21], [-0.8, 5.92, 43.96], [2.87, 4.34, 43.51], [3.86, 2.71, 43.23], [2.85, 1.05, 42.86], [1.67, 8.57, 42.41], [0.52, 6.63, 42.28], [1.92, 4.89, 41.9], [0.47, 3.2, 41.55], [1.67, 1.3, 41.37], [-1.91, 8.81, 40.92], [-0.96, 7.12, 40.61], [2.89, 5.43, 40.29], [-0.71, 3.98, 39.82], [2.9, 2.07, 39.66], [4.31, 0.35, 39.31], [0.5, 7.58, 38.96], [1.69, 5.67, 38.8], [0.49, 4.22, 38.33], [1.44, 2.53, 38.01], [0.49, 0.85, 37.7], [-0.71, 8.36, 37.23], [2.9, 6.44, 37.07], [-0.48, 4.72, 36.71], [2.9, 3.0, 36.36], [4.08, 1.09, 36.2], [0.49, 8.6, 35.73], [1.44, 6.91, 35.42], [0.49, 5.22, 35.1], [1.69, 3.78, 34.63], [0.51, 1.86, 34.47], [1.92, 0.16, 34.1], [-1.88, 7.39, 33.78], [-0.71, 5.48, 33.61], [2.89, 4.01, 33.17], [3.86, 2.34, 32.8], [2.89, 0.66, 32.45], [1.7, 8.15, 32.06], [0.46, 6.27, 31.82], [1.96, 4.57, 31.56], [0.53, 2.8, 31.1], [1.71, 0.9, 30.91], [-1.96, 8.41, 30.53], [-0.9, 6.75, 30.1], [3.31, 5.03, 30.36], [-0.71, 3.7, 29.43], [3.05, 1.67, 29.12], [1.99, 8.82, 28.91], [0.4, 7.34, 28.34]], "largest_force_eV_per_A": 0.028}, "notes_on_the_results": {"warnings": ["The comparison with measurements had no search of the whole zone, and took every spin–orbit shift from r²SCAN, so it doesn't test how the edges of SrMg₂Bi₂ are found here."]}, "run_times": ["structure search with the learned potential PET-MAD and D3 (86 atoms): 315 s on 16 vCPUs (AMD EPYC).", "r²SCAN+rVV10 potentials and edges of a bulk crystal in our DFT code, 2 runs (5 to 8 atoms): 5 s each on 16 vCPUs (AMD EPYC).", "HSE06 band edges of a bulk crystal in our DFT code, 2 runs (5 to 8 atoms): 9 to 10 s each on 16 vCPUs (AMD EPYC).", "r²SCAN+rVV10 relaxation of a slab in our DFT code, 5 runs (30 to 86 atoms): 39 to 172 s each on 16 vCPUs (Intel Xeon).", "r²SCAN+rVV10 single point of a slab in our DFT code, 5 runs (30 to 86 atoms): 38 to 192 s each on 16 vCPUs (Intel Xeon).", "HSE06 band edges of SrMg₂Bi₂, at listed points and over the zone, in our DFT code (5 atoms): 22 s on 16 vCPUs (Intel Xeon).", "HSE06 band edges of SrMg₂Bi₂ over the zone, without and with spin–orbit coupling, each started from r²SCAN, in our DFT code (5 atoms): 219 s on 16 vCPUs (Intel Xeon).", "HSE06 band edges of CuBS₂, at listed points and over the zone, in our DFT code (8 atoms): 13 s on 16 vCPUs (Intel Xeon)."]}